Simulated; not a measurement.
{"formula": "YZrGe4", "space_group": "Amm2", "property": "Bader charges", "method": {"name": "r²SCAN, with Bader's analysis of the density", "program": "our DFT code", "known_error": "In our tests on over 100 crystals, our DFT code's and VASP's mean charges of an element differed by 0.01 e in the median, and by about 0.3 e at most, in perchlorates, where our DFT code's match a calculation with all the electrons."}, "notes": ["Sites are numbered by element in the order of the structure's list, and are given only where an element's atoms differ by 0.05 e or more.", "A Bader charge is not an oxidation state: in a salt it's usually smaller, and in an alloy it also counts how the atoms share the space.", "Our own script averages the atoms' charges, and gives any maximum of the density on a bond between two like atoms of a non-metal or metalloid to those atoms.", "Electrons between the atoms, as in an electride, count as an atom's unless the density has a maximum there."], "structure": {"cell": {"a": 3.812, "b": 3.883, "c": 16.023}, "sites": [["Y", "2a", 0, 0, 0], ["Zr", "2b", 0.5, 0, 0.2155], ["Ge", "2a", 0, 0, 0.3539], ["Ge", "2a", 0, 0, 0.6691], ["Ge", "2b", 0.5, 0, 0.5664], ["Ge", "2b", 0.5, 0, 0.8507]], "relaxed_in": "r²SCAN", "starting_structure": "a guess, made by putting other elements into a known structure and scaling its cell"}, "values": {"mean_charges_e": {"Y": 1.62, "Zr": 1.5, "Ge": -0.78}, "charges_of_unlike_sites_e": {"Ge1": -0.63, "Ge2": -0.84, "Ge3": -1.03, "Ge4": -0.62}, "mean_basin_volumes_Å3": {"Y": 15.4, "Zr": 14.8, "Ge": 22.1}}, "ground_state": {"method": "r²SCAN", "program": "our DFT code", "energy_above_hull_meV_per_atom": 6, "magnetic_order": "none"}, "run_times": {"this_property": ["Our DFT code, r²SCAN single point with Bader charges (6 atoms, 720 k-points): 29 s on 4 vCPUs (AMD EPYC)."]}}